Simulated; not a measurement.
{"formula": "Ag3PO4", "space_group": "C2/c", "property": "effective masses", "method": {"name": "r²SCAN without spin–orbit coupling or phonons, as the bare bands' conductivity masses, averaged over each edge's carriers at 300 K", "program": "The DFT code and BoltzTraP2 26.3.1"}, "notes": ["A carrier's mass is the harmonic mean over directions.", "The distance to the next band is the least at one k-point, among the states within 0.1 eV of the edge.", "Coordinates of k are in the reciprocal axes of the conventional cell.", "The remaining notes are on the crystal's structure and ground state.", "r²SCAN puts Cu's and Ag's filled d levels too high, so such a compound's gap is typically 0.8 to 1.5 eV too narrow, and can close."], "caution": "Some of these results are doubtful; see the notes after them.", "values": {"electron_mass_mₑ": 0.58, "electron_masses_by_direction_mₑ": {"at 10° from the normal to the ab plane": 0.4, "along b": 0.62, "at 10° from a": 0.96}, "electron_density_of_states_mass_mₑ": 0.62, "effective_density_of_conduction_states_at_300_K_per_cm3": 1.2e+19, "conduction_bottom_at": "Γ", "distance_to_the_next_conduction_band_eV": 1.87, "hole_mass_mₑ": 1.7, "hole_masses_by_direction_mₑ": {"at 21° from the normal to the ab plane": 1.2, "along b": 2.1, "at 21° from a": 2.3}, "hole_density_of_states_mass_mₑ": 2.7, "effective_density_of_valence_states_at_300_K_per_cm3": 1.1e+20, "valence_top_at": "near k = (0, 0.58, 0)", "distance_to_the_next_valence_band_eV": 0.34}, "structure": {"cell": {"a": 9.996, "b": 4.942, "c": 9.988, "beta": 116.16}, "sites": [["Ag", "4a", 0, 0, 0], ["Ag", "8f", 0.2369, 0.447, 0.0955], ["P", "4e", 0, 0.5084, 0.25], ["O", "8f", 0.084, 0.3278, 0.389], ["O", "8f", 0.1124, 0.312, 0.7224]], "relaxed_in": "r²SCAN", "starting_structure": "a guess, made by putting other elements into another crystal's structure, and relaxing or resizing it with learned potentials"}, "ground_state": {"method": "r²SCAN", "program": "dft", "energy_above_hull_meV_per_atom": 0, "magnetic_order": "none"}, "notes_on_the_results": {"notes": ["The gap of these bands, 0.76 eV, is well under HSE06's with spin–orbit coupling, 1.77, so their edges may be other states than the real ones, or have other shapes."], "on_the_method": {"known_error": "These bands' gap is far from HSE06's, which our tests don't cover, and a light band's mass can then be off by a factor of two or more."}}, "run_times": {"this_property": ["r²SCAN single point with band energies, 6 runs (16 atoms, 120 k-points): from 9 s (bands at 58 k-points) to 25 s (bands at 266 k-points) on 16 vCPUs, summing to 1.7 min.", "BoltzTraP2, band interpolation and Boltzmann transport (16 atoms, 3 bands, 651 irreducible k-points): 38 s on 4 vCPUs (AMD EPYC).", "Together these used 29 vCPU-minutes."]}}